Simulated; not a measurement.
{"material": "P-3m1 CaCd₂As₂(10-11) on P-31m CaSb₂O₆(10-11)", "family": "junctions of semiconductors and insulators", "design": {"substrate": "CaSb2O6", "film": "CaCd2As2", "fit": 1}, "method": "One abrupt interface between two stoichiometric slabs in vacuum, at 0 K, with the film strained to the substrate. Indices are on the axes of each space group's standard setting. Each crystal was relaxed beforehand in r²SCAN+rVV10 in VASP. The learned potential PET-MAD ranked its faces and endings, and with D3 chose the arrangement, and but for magnetic metals and some other magnets set the film's thinning and inner displacements and each slab's far face, which DFT holds as they are. r²SCAN+rVV10 in our DFT code (PAW, 480 eV, dipole correction) relaxed up to 6 Å on each side of the interface, and the same atoms of each slab alone, for up to three pairs of endings. The values are those of the pair with the highest work of separation less the cost of its two cuts, which is the potential's less what the bare slabs gain in DFT. Band edges are those of the unstrained bulk crystals in HSE06, plus any spin–orbit shift from r²SCAN in VASP, lined up by the atoms' potentials in each slab's middle, and followed to the interface along any field there.", "check_against_measurements": {"summary": "The valence offsets were compared with published measurements on 103 pairs, whatever face was measured, and the conduction offsets on 40, many of them derived from measured gaps. They were 0.91 and 0.93 eV off (root mean square). Half of the valence offsets were within 0.38 eV, but 19 missed by over 1 eV, and the worst by 3.9 eV. Sorted afterwards, those with a face that is said to be made neutral by a partly filled plane, or with a warning of a field, did no better than predicting no change, and those with a gap of over 6 eV were about 1.2 eV off. The work and the dipole are unchecked. About a fifth of the library was added after this comparison: most of its magnets, ordered alloys and semimetals, every crystal of over 24 atoms, and those with Pr, Nd or a noble gas.", "properties": {"valence offset": {"bar": "missed, with a mean error in a change of 0.92 eV, against a bar of 0.35 and 1.76 for predicting no change", "least_change_taken_as_resolved": "0.95 eV"}, "conduction offset": {"bar": "missed, with a mean error in a change of 0.70 eV, against a bar of 0.35 and 1.42 for predicting no change", "least_change_taken_as_resolved": "0.95 eV"}}}, "warnings": ["Nothing tests how far the two crystals would react in time, or whether this interface could be grown. Other faces, endings or oxygen contents can give very different values."], "caution": "Some of these results are doubtful; see the notes after them.", "substrate": {"formula": "CaSb2O6", "space_group": "P-31m", "lattice_lengths_A": [5.253, 5.253, 4.989], "face": "(10-11)", "cells_in_the_ending": 1, "outer_planes_before_relaxing": "O₂, SbO at 0.8 Å, CaO at 1.3 Å, Sb at 1.7 Å", "on_the_relaxed_bare_face": "each element's outermost atom lies at a depth of 0.0 Å for O, 0.7 Å for Sb and 1.1 Å for Ca", "hse06_gap_eV": 4.8, "r2scan_rvv10_gap_without_spin_orbit_coupling_eV": 3.64, "spin_orbit_coupling_included": true, "bare_ionisation_energy_eV": 8.9, "bare_electron_affinity_eV": 4.1}, "film": {"formula": "CaCd2As2", "space_group": "P-3m1", "lattice_lengths_A": [4.398, 4.398, 7.155], "face": "(10-11)", "cells_in_the_ending": 1, "outer_planes_before_relaxing": "Cd, As at 0.7 Å, Ca at 1.0 Å, As at 1.3 Å", "on_the_relaxed_bare_face": "each element's outermost atom lies at a depth of 0.0 Å for Cd, 0.2 Å for As and 0.7 Å for Ca", "note": "The lattice lengths are the unstrained crystal's, and the bare levels the strained film's.", "hse06_gap_eV": 0.91, "r2scan_rvv10_gap_without_spin_orbit_coupling_eV": 0.77, "spin_orbit_coupling_included": true, "bare_ionisation_energy_eV": 4.03, "bare_electron_affinity_eV": 3.13}, "fit": "3 cells of CaCd₂As₂(10-11) on 3 of CaSb₂O₆(10-11), with [1-10-1] along [1-10-1], in 106.4 Å² and 267 atoms; the film is strained by +2.4% and −2.8% in the plane and +0.4% along its normal", "values": {"valence_offset_eV": 4.14, "conduction_offset_eV": 0.25, "work_of_separation_J_per_m2": 0.88, "shortest_distance_across_A": 2.21, "interface_dipole_eV": -0.73, "alignment": "staggered (type II), with the lower conduction edge in CaSb₂O₆ and the higher valence edge in CaCd₂As₂"}, "standard_errors": {}, "definitions": {"valence_offset_eV": "The film's valence edge less the substrate's.", "conduction_offset_eV": "The film's conduction edge less the substrate's.", "work_of_separation_J_per_m2": "The energy to part the interface into two relaxed slabs, with the film still strained.", "shortest_distance_across_A": "The shortest distance between an atom of the substrate and one of the film.", "interface_dipole_eV": "How far joining raises the film's levels against the substrate's, from where a common vacuum level puts them."}, "search": ["the learned potential PET-MAD, with D3's dispersion, relaxed 32 placings, and has a work of separation of 0.94 J/m² for this one", "CaSb₂O₆ ends, before relaxing and in one cell of its face, in O₂, SbO at 0.8 Å, CaO at 1.3 Å, Sb at 1.7 Å", "CaCd₂As₂ ends, before relaxing and in one cell of its face, in Cd, As at 0.7 Å, Ca at 1.0 Å, As at 1.3 Å"], "other_endings": [], "bonding": "shortest distance across 2.21 Å (Ca–O, the film's atom first); contacts within 1.17 times their covalent radii and 0.7 Å of both atoms' shortest: Ca–O 2.8 per nm² at 2.21–2.31 Å, Cd–O 2.8 per nm² at 2.22–2.42 Å, As–Sb 1.9 per nm² at 2.71–2.76 Å", "structure": {"cell_A": [[7.879, 6.752, 0.0], [-7.879, 6.752, 0.0], [0.0, 0.0, 56.0]], "symbols": "O O Sb O Ca O Sb O O O O Sb O Ca O Sb O O O O Sb O Ca O Sb O O O O Sb O Ca O Sb O O O O Sb O Ca O Sb O O O O Sb O Ca O Sb O O O O Sb O Ca O Sb O O O O Sb O Ca O Sb O O O O Sb O Ca O Sb O O O O Sb O Ca O Sb O O O O Sb O Ca O Sb O O O O Sb O Ca O Sb O O O O Sb O Ca O Sb O O O O Sb O Ca O Sb O O O O Sb O Ca O Sb O O O O Sb O Ca O Sb O O O O Sb O Ca O Sb O O O O Sb O Ca O Sb O O Cd As Ca As Cd Cd As Ca As Cd Cd As Ca As Cd Cd As Ca As Cd Cd As Ca As Cd Cd As Ca As Cd Cd As Ca As Cd Cd As Ca As Cd Cd As Ca As Cd Cd As Ca As Cd Cd As Ca As Cd Cd As Ca As Cd Cd As Ca As Cd Cd As Ca As Cd Cd As Ca As Cd Cd As Ca As Cd Cd As Ca As Cd Cd As Ca As Cd Cd As Ca As Cd Cd As Ca As Cd Cd As Ca As Cd", "substrate_atoms": 162, "positions_from_the_learned_potential_A": [[1.07, 8.73, 6.75], [-3.27, 5.96, 6.89], [2.56, 7.63, 7.48], [3.57, 9.4, 7.51], [-5.1, 4.92, 7.88], [-0.9, 7.04, 8.12], [0.01, 8.83, 8.39], [0.7, 10.66, 8.82], [1.62, 7.9, 9.18], [-4.29, 5.02, 10.06], [-0.73, 9.05, 10.25], [0.0, 10.85, 10.67], [0.96, 12.58, 10.96], [2.63, 8.0, 11.28], [1.66, 10.16, 11.54], [-5.25, 5.13, 11.81], [0.69, 6.96, 12.19], [-0.97, 10.97, 12.43], [-1.66, 8.09, 13.43], [-5.95, 5.35, 13.66], [-0.0, 7.17, 14.05], [0.97, 8.9, 14.32], [-0.0, 11.06, 14.61], [-3.59, 6.47, 14.9], [2.63, 8.2, 15.17], [3.32, 10.02, 15.55], [-0.97, 7.28, 15.79], [0.97, 11.15, 16.79], [1.93, 8.41, 17.03], [2.63, 10.24, 17.41], [-4.29, 5.21, 17.68], [-0.0, 7.37, 17.97], [-0.97, 9.54, 18.26], [0.0, 11.26, 18.53], [-7.19, 6.34, 18.92], [1.66, 10.35, 19.15], [0.97, 7.46, 20.15], [-0.69, 11.48, 20.39], [-0.0, 13.3, 20.76], [-1.68, 8.26, 21.06], [2.6, 10.45, 21.28], [-6.21, 5.85, 21.61], [-0.02, 7.54, 21.86], [0.67, 9.34, 22.28], [-3.58, 6.68, 22.51], [-4.13, 3.97, 23.5], [-0.69, 7.69, 23.75], [-0.1, 9.55, 24.12], [0.93, 11.25, 24.2], [-2.6, 6.76, 24.56], [1.64, 8.84, 24.94], [2.59, 10.54, 25.06], [-5.59, 4.91, 26.51], [-1.0, 9.6, 25.89], [-4.18, 8.73, 6.75], [-0.65, 12.71, 6.89], [-2.7, 7.63, 7.48], [-1.68, 9.4, 7.51], [5.41, 4.92, 7.88], [-6.16, 7.04, 8.12], [-5.25, 8.83, 8.39], [3.33, 3.91, 8.82], [-3.63, 7.9, 9.18], [-1.66, 11.77, 10.06], [1.9, 2.29, 10.25], [2.63, 4.1, 10.67], [3.59, 5.83, 10.96], [-2.62, 8.0, 11.28], [-3.59, 10.16, 11.54], [5.25, 5.13, 11.81], [-4.56, 6.96, 12.19], [1.66, 4.22, 12.43], [0.97, 1.33, 13.43], [4.56, 5.35, 13.66], [-5.25, 7.17, 14.05], [-4.29, 8.9, 14.32], [2.63, 4.31, 14.61], [6.91, 6.47, 14.9], [-2.63, 8.2, 15.17], [-1.93, 10.02, 15.55], [-6.22, 7.28, 15.79], [3.59, 4.4, 16.79], [-3.32, 8.41, 17.03], [-2.63, 10.24, 17.41], [-1.66, 11.96, 17.68], [-5.25, 7.37, 17.97], [1.66, 2.79, 18.26], [2.63, 4.51, 18.53], [3.32, 6.34, 18.92], [-3.59, 10.35, 19.15], [-4.29, 7.46, 20.15], [1.93, 4.72, 20.39], [2.64, 6.56, 20.75], [0.96, 1.52, 21.09], [-2.65, 10.44, 21.34], [4.28, 5.89, 21.68], [-5.26, 7.57, 21.9], [-4.61, 9.4, 22.35], [6.91, 6.68, 22.51], [-1.76, 10.46, 23.57], [-5.89, 7.66, 23.8], [2.64, 2.76, 24.24], [3.56, 4.52, 24.53], [-0.05, 13.42, 24.62], [-3.56, 8.85, 25.06], [-2.63, 10.7, 25.4], [6.0, 5.73, 25.56], [1.72, 2.65, 26.02], [-1.55, 1.98, 6.75], [1.98, 5.96, 6.89], [-0.07, 0.88, 7.48], [0.95, 2.65, 7.51], [0.15, 4.92, 7.88], [4.35, 7.04, 8.12], [5.26, 8.83, 8.39], [-1.93, 3.91, 8.82], [-1.0, 1.15, 9.18], [0.97, 5.02, 10.06], [4.52, 9.05, 10.25], [-2.62, 4.1, 10.67], [-1.66, 5.83, 10.96], [0.01, 1.25, 11.28], [-0.97, 3.4, 11.54], [0.0, 5.13, 11.81], [5.95, 6.96, 12.19], [-3.59, 4.22, 12.43], [3.59, 8.09, 13.43], [-0.69, 5.35, 13.66], [5.25, 7.17, 14.05], [-1.66, 2.14, 14.32], [-2.63, 4.31, 14.61], [1.66, 6.47, 14.9], [0.0, 1.44, 15.17], [0.69, 3.27, 15.55], [4.29, 7.28, 15.79], [-1.66, 4.4, 16.79], [-0.69, 1.66, 17.03], [-0.0, 3.49, 17.41], [0.97, 5.21, 17.68], [5.25, 7.37, 17.97], [4.29, 9.54, 18.26], [-2.63, 4.51, 18.53], [-1.93, 6.34, 18.92], [-0.97, 3.6, 19.15], [6.22, 7.46, 20.15], [-3.32, 4.72, 20.39], [-2.64, 6.55, 20.75], [3.59, 8.3, 21.07], [0.07, 3.7, 21.35], [-0.99, 5.82, 21.64], [5.27, 7.62, 21.91], [-1.83, 2.69, 22.34], [1.63, 6.61, 22.47], [0.97, 3.75, 23.79], [4.58, 7.89, 23.76], [-2.45, 2.92, 24.2], [-1.54, 4.65, 24.76], [2.61, 6.63, 24.47], [-0.9, 2.19, 25.19], [0.18, 3.95, 25.65], [1.14, 5.63, 25.98], [4.27, 9.77, 25.8], [4.25, 6.27, 49.25], [5.64, 8.53, 49.07], [-0.23, 13.02, 48.57], [1.75, 1.77, 48.4], [3.03, 8.52, 47.54], [-1.95, 1.77, 46.38], [7.29, 6.27, 45.63], [1.46, 1.77, 45.31], [3.51, 8.52, 44.91], [4.84, 6.27, 44.28], [-0.2, 13.03, 42.95], [1.15, 1.79, 42.27], [3.19, 8.52, 41.93], [5.23, 6.25, 41.59], [-1.3, 1.76, 40.91], [1.54, 1.77, 39.58], [2.89, 8.54, 38.9], [4.93, 6.27, 38.55], [-0.91, 1.75, 38.21], [0.44, 13.02, 37.53], [3.28, 8.53, 36.2], [4.63, 6.29, 35.52], [-1.21, 1.77, 35.18], [-7.05, 6.25, 34.84], [-5.7, 8.52, 34.16], [5.02, 6.28, 32.83], [-1.48, 1.79, 32.23], [-7.34, 6.31, 31.78], [2.52, 6.2, 31.48], [3.86, 8.48, 30.96], [-1.22, 1.72, 29.55], [0.22, 13.11, 28.83], [1.92, 6.2, 28.02], [4.04, 8.35, 28.38], [5.69, 6.42, 27.62], [-3.63, 4.02, 49.25], [-2.24, 6.28, 49.07], [-0.23, 4.02, 48.57], [1.75, 6.27, 48.4], [-4.85, 6.27, 47.54], [-1.95, 6.27, 46.38], [-0.59, 4.02, 45.63], [1.46, 6.27, 45.31], [-4.37, 6.27, 44.91], [-3.03, 4.02, 44.28], [-0.2, 4.03, 42.95], [1.15, 6.29, 42.27], [-4.69, 6.27, 41.93], [-2.65, 4.0, 41.59], [-1.3, 6.27, 40.91], [1.54, 6.28, 39.58], [-4.99, 6.29, 38.9], [-2.95, 4.02, 38.55], [-0.91, 6.25, 38.21], [0.44, 4.02, 37.53], [-4.6, 6.28, 36.2], [-3.25, 4.04, 35.52], [-1.21, 6.27, 35.18], [0.83, 4.0, 34.84], [2.18, 6.27, 34.16], [-2.86, 4.03, 32.83], [-1.5, 6.25, 32.19], [0.53, 4.01, 31.84], [2.59, 10.82, 31.52], [-3.93, 6.32, 30.7], [-1.09, 6.26, 29.5], [-0.01, 3.91, 28.45], [2.1, 10.85, 28.54], [-3.49, 6.38, 28.03], [-2.65, 3.88, 27.74], [-3.63, 8.53, 49.25], [-2.24, 10.78, 49.07], [-0.23, 8.52, 48.57], [1.75, 10.77, 48.4], [3.03, 4.02, 47.54], [-1.95, 10.77, 46.38], [-0.59, 8.52, 45.63], [1.46, 10.77, 45.31], [3.51, 4.02, 44.91], [-3.03, 8.52, 44.28], [-0.2, 8.53, 42.95], [1.15, 10.79, 42.27], [3.19, 4.02, 41.93], [-2.65, 8.5, 41.59], [-1.3, 10.77, 40.91], [1.54, 10.78, 39.58], [2.89, 4.04, 38.9], [-2.95, 8.52, 38.55], [-0.91, 10.75, 38.21], [0.44, 8.52, 37.53], [3.28, 4.03, 36.2], [-3.25, 8.54, 35.52], [-1.21, 10.77, 35.18], [0.83, 8.5, 34.84], [2.18, 10.77, 34.16], [-2.86, 8.53, 32.83], [-1.5, 10.79, 32.17], [0.52, 8.5, 31.87], [-5.31, 8.55, 31.42], [3.93, 4.03, 30.88], [-1.1, 10.85, 29.48], [0.36, 8.53, 29.02], [-5.66, 8.48, 28.06], [4.28, 4.01, 27.97], [-1.96, 8.55, 27.82]], "relaxed_positions_A": [[1.07, 8.73, 6.75], [-3.27, 5.96, 6.89], [2.56, 7.63, 7.48], [3.57, 9.4, 7.51], [-5.1, 4.92, 7.88], [-0.9, 7.04, 8.12], [0.01, 8.83, 8.39], [0.7, 10.66, 8.82], [1.62, 7.9, 9.18], [-4.29, 5.02, 10.06], [-0.73, 9.05, 10.25], [0.0, 10.85, 10.67], [0.96, 12.58, 10.96], [2.63, 8.0, 11.28], [1.66, 10.16, 11.54], [-5.25, 5.13, 11.81], [0.69, 6.96, 12.19], [-0.97, 10.97, 12.43], [-1.66, 8.09, 13.43], [-5.95, 5.35, 13.66], [0.0, 7.17, 14.05], [0.97, 8.9, 14.32], [0.0, 11.06, 14.61], [-3.59, 6.47, 14.9], [2.63, 8.2, 15.17], [3.32, 10.02, 15.55], [-0.97, 7.28, 15.79], [0.97, 11.15, 16.79], [1.93, 8.41, 17.03], [2.63, 10.24, 17.41], [-4.29, 5.21, 17.68], [0.0, 7.37, 17.97], [-0.97, 9.54, 18.26], [0.0, 11.26, 18.53], [-7.19, 6.34, 18.92], [1.66, 10.35, 19.15], [0.97, 7.46, 20.15], [-0.69, 11.48, 20.39], [-0.0, 13.3, 20.77], [-1.68, 8.26, 21.03], [2.6, 10.45, 21.33], [-6.21, 5.85, 21.58], [-0.02, 7.54, 21.86], [0.65, 9.34, 22.25], [-3.58, 6.67, 22.5], [-4.13, 3.96, 23.47], [-0.7, 7.7, 23.73], [-0.1, 9.57, 24.1], [0.94, 11.25, 24.14], [-2.59, 6.75, 24.58], [1.64, 8.84, 24.9], [2.58, 10.54, 25.04], [-5.65, 4.91, 26.46], [-1.0, 9.61, 25.85], [-4.18, 8.73, 6.75], [-0.65, 12.71, 6.89], [-2.7, 7.63, 7.48], [-1.68, 9.4, 7.51], [5.41, 4.92, 7.88], [-6.16, 7.04, 8.12], [-5.25, 8.83, 8.39], [3.33, 3.91, 8.82], [-3.63, 7.9, 9.18], [-1.66, 11.77, 10.06], [1.9, 2.29, 10.25], [2.63, 4.1, 10.67], [3.59, 5.83, 10.96], [-2.62, 8.0, 11.28], [-3.59, 10.16, 11.54], [5.25, 5.13, 11.81], [-4.56, 6.96, 12.19], [1.66, 4.22, 12.43], [0.97, 1.33, 13.43], [4.56, 5.35, 13.66], [-5.25, 7.17, 14.05], [-4.29, 8.9, 14.32], [2.63, 4.31, 14.61], [6.91, 6.47, 14.9], [-2.63, 8.2, 15.17], [-1.93, 10.02, 15.55], [-6.22, 7.28, 15.79], [3.59, 4.4, 16.79], [-3.32, 8.41, 17.03], [-2.63, 10.24, 17.41], [-1.66, 11.96, 17.68], [-5.25, 7.37, 17.97], [1.66, 2.79, 18.26], [2.63, 4.51, 18.53], [3.32, 6.34, 18.92], [-3.59, 10.35, 19.15], [-4.29, 7.46, 20.15], [1.93, 4.72, 20.39], [2.64, 6.56, 20.76], [0.96, 1.52, 21.06], [-2.66, 10.44, 21.38], [4.28, 5.89, 21.66], [-5.26, 7.57, 21.89], [-4.63, 9.39, 22.32], [6.92, 6.68, 22.51], [-1.75, 10.46, 23.54], [-5.9, 7.66, 23.77], [2.63, 2.76, 24.23], [3.56, 4.51, 24.46], [-0.01, 13.41, 24.69], [-3.55, 8.84, 25.0], [-2.64, 10.71, 25.37], [5.98, 5.74, 25.5], [1.72, 2.62, 25.99], [-1.55, 1.98, 6.75], [1.98, 5.96, 6.89], [-0.07, 0.88, 7.48], [0.95, 2.65, 7.51], [0.15, 4.92, 7.88], [4.35, 7.04, 8.12], [5.26, 8.83, 8.39], [-1.93, 3.91, 8.82], [-1.0, 1.15, 9.18], [0.97, 5.02, 10.06], [4.52, 9.05, 10.25], [-2.62, 4.1, 10.67], [-1.66, 5.83, 10.96], [0.01, 1.25, 11.28], [-0.97, 3.4, 11.54], [0.0, 5.13, 11.81], [5.95, 6.96, 12.19], [-3.59, 4.22, 12.43], [3.59, 8.09, 13.43], [-0.69, 5.35, 13.66], [5.25, 7.17, 14.05], [-1.66, 2.14, 14.32], [-2.63, 4.31, 14.61], [1.66, 6.47, 14.9], [0.0, 1.44, 15.17], [0.69, 3.27, 15.55], [4.29, 7.28, 15.79], [-1.66, 4.4, 16.79], [-0.69, 1.66, 17.03], [0.0, 3.49, 17.41], [0.97, 5.21, 17.68], [5.25, 7.37, 17.97], [4.29, 9.54, 18.26], [-2.63, 4.51, 18.53], [-1.93, 6.34, 18.92], [-0.97, 3.6, 19.15], [6.22, 7.46, 20.15], [-3.32, 4.72, 20.39], [-2.64, 6.54, 20.76], [3.6, 8.3, 21.05], [0.1, 3.7, 21.44], [-0.99, 5.82, 21.62], [5.27, 7.62, 21.91], [-1.83, 2.69, 22.32], [1.63, 6.6, 22.47], [0.97, 3.74, 23.77], [4.58, 7.9, 23.74], [-2.45, 2.93, 24.19], [-1.53, 4.65, 24.71], [2.63, 6.63, 24.5], [-0.91, 2.18, 25.16], [0.18, 3.94, 25.66], [1.16, 5.62, 25.95], [4.27, 9.78, 25.77], [4.19, 6.28, 49.23], [5.59, 8.53, 49.05], [-0.29, 13.03, 48.55], [1.7, 1.77, 48.38], [2.97, 8.53, 47.52], [-2.0, 1.77, 46.36], [7.23, 6.28, 45.61], [1.4, 1.77, 45.29], [3.45, 8.52, 44.9], [4.79, 6.27, 44.26], [-0.25, 13.03, 42.93], [1.1, 1.79, 42.25], [3.14, 8.53, 41.91], [5.17, 6.26, 41.57], [-1.35, 1.77, 40.89], [1.49, 1.78, 39.56], [2.84, 8.55, 38.88], [4.88, 6.28, 38.54], [-0.96, 1.76, 38.19], [0.39, 13.02, 37.51], [3.23, 8.53, 36.19], [4.58, 6.3, 35.5], [-1.26, 1.78, 35.16], [-7.1, 6.26, 34.82], [-5.75, 8.52, 34.14], [4.97, 6.28, 32.81], [-1.54, 1.79, 32.19], [-7.39, 6.31, 31.75], [2.45, 6.2, 31.44], [3.8, 8.47, 30.9], [-1.25, 1.7, 29.53], [0.19, 13.12, 28.73], [1.93, 6.2, 28.05], [3.99, 8.37, 28.31], [5.66, 6.47, 27.57], [-3.69, 4.03, 49.23], [-2.29, 6.28, 49.05], [-0.29, 4.02, 48.55], [1.7, 6.27, 48.38], [-4.91, 6.28, 47.52], [-2.0, 6.27, 46.36], [-0.65, 4.03, 45.61], [1.4, 6.27, 45.29], [-4.43, 6.27, 44.9], [-3.09, 4.02, 44.26], [-0.25, 4.03, 42.93], [1.1, 6.3, 42.25], [-4.74, 6.28, 41.91], [-2.7, 4.01, 41.57], [-1.35, 6.27, 40.89], [1.49, 6.28, 39.56], [-5.04, 6.3, 38.88], [-3.0, 4.03, 38.54], [-0.96, 6.26, 38.19], [0.39, 4.02, 37.51], [-4.65, 6.28, 36.19], [-3.3, 4.04, 35.5], [-1.26, 6.28, 35.16], [0.77, 4.01, 34.82], [2.13, 6.27, 34.14], [-2.91, 4.03, 32.81], [-1.54, 6.26, 32.14], [0.48, 4.01, 31.88], [2.54, 10.82, 31.49], [-3.97, 6.32, 30.67], [-1.12, 6.28, 29.48], [-0.05, 3.92, 28.41], [2.06, 10.87, 28.52], [-3.53, 6.39, 27.95], [-2.69, 3.9, 27.77], [-3.69, 8.53, 49.23], [-2.29, 10.78, 49.05], [-0.29, 8.53, 48.55], [1.7, 10.78, 48.38], [2.97, 4.03, 47.52], [-2.0, 10.77, 46.36], [-0.65, 8.53, 45.61], [1.4, 10.78, 45.29], [3.45, 4.02, 44.9], [-3.09, 8.52, 44.26], [-0.25, 8.53, 42.93], [1.1, 10.8, 42.25], [3.14, 4.03, 41.91], [-2.7, 8.51, 41.57], [-1.35, 10.77, 40.89], [1.49, 10.78, 39.56], [2.84, 4.04, 38.88], [-3.0, 8.53, 38.54], [-0.96, 10.76, 38.19], [0.39, 8.52, 37.51], [3.23, 4.03, 36.19], [-3.3, 8.55, 35.5], [-1.26, 10.78, 35.16], [0.77, 8.51, 34.82], [2.13, 10.77, 34.14], [-2.91, 8.53, 32.81], [-1.55, 10.79, 32.12], [0.48, 8.52, 31.83], [-5.37, 8.55, 31.38], [3.88, 4.03, 30.9], [-1.14, 10.86, 29.43], [0.33, 8.54, 28.94], [-5.67, 8.51, 28.08], [4.29, 4.02, 27.91], [-1.98, 8.53, 27.78]], "largest_force_eV_per_A": 0.037}, "notes_on_the_results": {"warnings": ["The joined cell has rearranged, moving an atom of O in CaSb₂O₆ by 1.6 Å, and another search could end elsewhere."]}, "run_times": ["structure search with the learned potential PET-MAD and D3 (267 atoms): 806 s on 16 vCPUs (AMD EPYC).", "r²SCAN+rVV10 potentials and edges of a bulk crystal in our DFT code, 2 runs (5 to 9 atoms): 4 s each on 16 vCPUs (AMD EPYC).", "HSE06 band edges of a bulk crystal in our DFT code, 2 runs (5 to 9 atoms): 9 to 10 s each on 16 vCPUs (AMD EPYC).", "r²SCAN+rVV10 relaxation of a slab in our DFT code, 3 runs (105 to 267 atoms): 137 to 2,124 s each on 16 vCPUs (Intel Xeon).", "r²SCAN+rVV10 single point of a slab in our DFT code, 3 runs (105 to 267 atoms): 63 to 495 s each on 16 vCPUs (Intel Xeon)."]}